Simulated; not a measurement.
{"material": "Fd-3m SrPd₂(100) on P4/nmm CaHBr(001)", "family": "metals on semiconductors and insulators", "design": {"substrate": "CaHBr", "film": "SrPd2", "fit": 1}, "method": "One abrupt interface between two stoichiometric slabs in vacuum, at 0 K, with the film strained to the substrate. Indices are on the axes of each space group's standard setting. Each crystal was relaxed beforehand in r²SCAN+rVV10 in VASP. The learned potential PET-MAD ranked its faces and endings, and with D3 chose the arrangement, and but for magnetic metals and some other magnets set the film's thinning and inner displacements and each slab's far face, which DFT holds as they are. r²SCAN+rVV10 in our DFT code (PAW, 480 eV, dipole correction) relaxed up to 6 Å on each side of the interface, and the same atoms of each slab alone, for up to three pairs of endings. The values are those of the pair with the highest work of separation less the cost of its two cuts, which is the potential's less what the bare slabs gain in DFT. Band edges are those of the unstrained bulk crystals in HSE06, plus any spin–orbit shift from r²SCAN in VASP, lined up by the atoms' potentials in each slab's middle, and followed to the interface along any field there.", "check_against_measurements": {"summary": "The barriers were compared with published measurements on 249 pairs, whatever face was measured and with a pair's two barriers related by its measured gap, and were 0.45 eV off for electrons and 0.53 for holes (root mean square), with the largest misses on wide gaps. Their differences between two substrates under one metal beat predicting none, though for electrons only narrowly without the gaps of over 5 eV, but those between two metals on one substrate didn't: they were 0.44 eV off against 0.38, though 70% of those measured at 0.2 eV or more had the right sign. The works were compared with those of 62 pairs, mostly from liquid drops on ceramics or glass and then raised by 28% (the median by which the solid metals' calculated surface energies exceed their liquids' measured surface tensions), and were 0.76 J/m² too high on average, most of all on nitrides, SiC and diamond, and their differences were worse than predicting none (1.04 against 0.54 J/m²). The dipole is unchecked. Where two metals' barriers were calculated to differ by 0.65 eV or more, the measured difference was typically a third of that, so a ranking of metals is the calculation's, and may not hold in real contacts. The 25 electron barriers that were calculated at 0.6 eV or less, with 1.5 eV or more for holes, were 0.5 eV too low on average. About a fifth of the library was added after this comparison: most of its magnets, ordered alloys and semimetals, every crystal of over 24 atoms, and those with Pr, Nd or a noble gas. Eleven electron barriers with those metals, seven of them Cr's, were then 0.77 eV off, or 0.43 without Cr on BN, which was 2.2 eV too low. Three more were stopped unfinished.", "properties": {"electron barrier": {"bar": "missed, with an error in a change of substrate of 0.63 eV, against a bar of 0.40 and 1.31 for predicting no change", "least_change_taken_as_resolved": "0.65 eV"}, "hole barrier": {"bar": "missed, with an error in a change of substrate of 0.80 eV, against a bar of 0.40 and 1.71 for predicting no change", "least_change_taken_as_resolved": "0.8 eV"}}, "failed": {"a barrier's change between two metals on one substrate": "an error of 0.44 eV, against a bar of 0.40 and 0.38 for predicting no change", "work of separation": "an error in a change of 1.04 J/m², against a bar of 0.45 and 0.54 for predicting no change"}}, "known_limit": "Against measurements of liquid metals on crystals with a gap, this method's works of separation did worse than predicting no change. They are those of ideal, clean faces, and can be many times the measured ones, above all on diamond, SiC and nitrides.", "warnings": ["Nothing tests how far the two crystals would react in time, or whether this interface could be grown. Other faces, endings or oxygen contents can give very different values."], "substrate": {"formula": "CaHBr", "space_group": "P4/nmm", "lattice_lengths_A": [3.84, 3.84, 7.88], "face": "(001)", "cells_in_the_ending": 1, "outer_planes_before_relaxing": "Br, Ca at 1.3 Å, H₂ at 2.6 Å", "on_the_relaxed_bare_face": "each element's outermost atom lies at a depth of 0.0 Å for Br, 1.4 Å for Ca and 2.6 Å for H", "hse06_gap_eV": 5.15, "r2scan_rvv10_gap_without_spin_orbit_coupling_eV": 4.43, "spin_orbit_coupling_included": true, "bare_ionisation_energy_eV": 7.41, "bare_electron_affinity_eV": 2.26}, "film": {"formula": "SrPd2", "space_group": "Fd-3m", "lattice_lengths_A": [7.834, 7.834, 7.834], "face": "(100)", "cells_in_the_ending": 1, "outer_planes_before_relaxing": "Pd₂, Sr at 1.0 Å, Pd₂ at 2.0 Å, Sr at 2.9 Å", "on_the_relaxed_bare_face": "each element's outermost atom lies at a depth of 0.0 Å for Pd and 0.3 Å for Sr", "note": "The lattice lengths are the unstrained crystal's, and the bare levels the strained film's.", "bare_work_function_eV": 3.84}, "fit": "1 cell of SrPd₂(100) on 2 of CaHBr(001), with [01-1] along [110], in 29.5 Å² and 54 atoms; the film is strained by −1.9% and −1.9% in the plane and +2.6% along its normal", "values": {"electron_barrier_eV": 1.09, "hole_barrier_eV": 4.07, "work_of_separation_J_per_m2": 0.49, "shortest_distance_across_A": 2.77, "interface_dipole_eV": 0.49}, "standard_errors": {}, "definitions": {"electron_barrier_eV": "The substrate's conduction edge less the Fermi level.", "hole_barrier_eV": "The Fermi level less the substrate's valence edge.", "work_of_separation_J_per_m2": "The energy to part the interface into two relaxed slabs, with the film still strained.", "shortest_distance_across_A": "The shortest distance between an atom of the substrate and one of the film.", "interface_dipole_eV": "How far joining raises the film's levels against the substrate's, from where a common vacuum level puts them."}, "search": ["the learned potential PET-MAD, with D3's dispersion, relaxed 30 placings of 3 pairs of endings, and has a work of separation of 0.59 J/m² for this one", "CaHBr ends, before relaxing and in one cell of its face, in Br, Ca at 1.3 Å, H₂ at 2.6 Å", "SrPd₂ ends, before relaxing and in one cell of its face, in Pd₂, Sr at 1.0 Å, Pd₂ at 2.0 Å, Sr at 2.9 Å"], "other_endings": ["in the same DFT with SrPd₂ ending in Pd, Sr at 1.0 Å, Pd₂ at 2.0 Å, Sr at 2.9 Å (the cut goes through a plane of Pd₂, and leaves it partly filled, with Pd), which ranks 0.16 J/m² behind: electron barrier 0.56 eV, hole barrier 4.60 eV, dipole +0.25 eV and work of separation 0.46 J/m², with a bare work function of 3.07 eV for SrPd₂ and Pd–Br nearest across (its joined cell's furthest atom, of Sr, moved 0.26 Å)", "in the same DFT with SrPd₂ ending in Sr, Pd₂ at 1.0 Å, Sr at 2.0 Å, Pd₂ at 2.9 Å, which ranks 0.22 J/m² behind: electron barrier 0.30 eV, hole barrier 4.86 eV, dipole −0.11 eV and work of separation 0.28 J/m², with a bare work function of 2.44 eV for SrPd₂ and Sr–Br nearest across (its joined cell's furthest atom, of Sr, moved 0.12 Å; less sure, for charge in r²SCAN's own bands)"], "bonding": "shortest distance across 2.77 Å (Pd–Br, the film's atom first); contacts within 1.17 times their covalent radii and 0.7 Å of both atoms' shortest: Pd–Br 6.8 per nm² at 2.77–2.78 Å, Sr–Br 6.8 per nm² at 3.44 Å", "structure": {"cell_A": [[3.84, 3.84, 0.0], [-3.84, 3.84, 0.0], [0.0, 0.0, 48.0]], "symbols": "Br Ca H H Ca Br Br Ca H H Ca Br Br Ca H H Ca Br Br Ca H H Ca Br Br Ca H H Ca Br Br Ca H H Ca Br Sr Pd Pd Sr Pd Pd Sr Pd Pd Sr Pd Pd Sr Pd Pd Sr Pd Pd", "substrate_atoms": 36, "positions_from_the_learned_potential_A": [[-1.92, 3.84, 6.83], [-0.0, 1.92, 8.19], [-0.0, 0.0, 9.48], [1.91, 1.92, 9.47], [-1.93, 3.84, 10.77], [0.0, 1.92, 12.07], [-1.92, 3.84, 14.74], [0.0, 1.92, 16.05], [0.0, 0.0, 17.34], [1.92, 1.92, 17.34], [-1.92, 3.84, 18.64], [0.0, 1.92, 19.95], [-1.92, 3.84, 22.62], [-0.0, 1.92, 23.88], [-0.0, 7.68, 25.21], [1.92, 1.92, 25.22], [-1.92, 3.84, 26.46], [-0.04, 1.92, 27.82], [1.92, 3.84, 6.83], [-0.0, 5.76, 8.19], [-0.0, 3.84, 9.48], [1.91, 5.76, 9.47], [1.91, 3.84, 10.77], [-0.0, 5.76, 12.07], [1.92, 3.84, 14.74], [-0.0, 5.76, 16.05], [0.0, 3.84, 17.34], [-1.92, 1.92, 17.34], [1.92, 3.84, 18.64], [-0.0, 5.76, 19.95], [1.92, 3.84, 22.62], [0.0, 5.76, 23.88], [-0.0, 3.84, 25.21], [1.92, 5.76, 25.21], [1.92, 3.83, 26.45], [0.04, 5.75, 27.82], [0.01, 7.68, 41.17], [-0.94, 4.77, 40.02], [0.94, 2.9, 40.03], [1.92, 5.75, 38.96], [-0.96, 6.72, 38.08], [-2.89, 4.79, 38.09], [-0.0, 3.83, 37.02], [2.88, 4.8, 36.06], [0.96, 6.72, 36.06], [-1.92, 5.75, 35.02], [-0.96, 2.86, 34.06], [0.96, 4.82, 34.07], [3.83, 3.84, 33.0], [-0.98, 4.76, 32.14], [0.98, 2.91, 32.14], [1.91, 5.76, 30.69], [2.85, 2.86, 30.21], [-2.87, 4.8, 30.22]], "relaxed_positions_A": [[-1.92, 3.84, 6.83], [-0.0, 1.92, 8.19], [-0.0, 0.0, 9.48], [1.91, 1.92, 9.47], [-1.93, 3.84, 10.77], [0.0, 1.92, 12.07], [-1.92, 3.84, 14.74], [0.0, 1.92, 16.05], [0.0, 0.0, 17.34], [1.92, 1.92, 17.34], [-1.92, 3.84, 18.64], [0.0, 1.92, 19.95], [-1.92, 3.84, 22.62], [-0.0, 1.92, 23.92], [-0.0, 7.68, 25.22], [1.92, 1.92, 25.23], [-1.93, 3.85, 26.49], [-0.05, 1.93, 27.8], [1.92, 3.84, 6.83], [-0.0, 5.76, 8.19], [-0.0, 3.84, 9.48], [1.91, 5.76, 9.47], [1.91, 3.84, 10.77], [0.0, 5.76, 12.07], [1.92, 3.84, 14.74], [0.0, 5.76, 16.05], [0.0, 3.84, 17.34], [-1.92, 1.92, 17.34], [1.92, 3.84, 18.64], [0.0, 5.76, 19.95], [1.92, 3.84, 22.62], [0.0, 5.76, 23.92], [-0.0, 3.84, 25.22], [1.92, 5.76, 25.21], [1.93, 3.83, 26.49], [0.04, 5.75, 27.8], [0.0, 7.67, 41.18], [-0.94, 4.77, 40.03], [0.93, 2.9, 40.04], [1.92, 5.75, 38.97], [-0.96, 6.72, 38.09], [-2.89, 4.79, 38.09], [-0.0, 3.83, 37.03], [2.88, 4.79, 36.06], [0.96, 6.72, 36.06], [-1.92, 5.75, 35.02], [-0.96, 2.85, 34.07], [0.96, 4.82, 34.07], [3.84, 3.84, 33.0], [-0.98, 4.75, 32.12], [0.97, 2.92, 32.12], [1.92, 5.76, 30.69], [2.85, 2.86, 30.19], [-2.86, 4.8, 30.19]], "largest_force_eV_per_A": 0.041}, "run_times": ["structure search with the learned potential PET-MAD and D3 (54 atoms): 140 s on 16 vCPUs (AMD EPYC).", "r²SCAN+rVV10 potentials and edges of a bulk crystal in our DFT code (6 atoms): 5 s on 16 vCPUs (AMD EPYC).", "HSE06 band edges of a bulk crystal in our DFT code (6 atoms): 5 s on 16 vCPUs (AMD EPYC).", "r²SCAN+rVV10 relaxation of a slab in our DFT code, 7 runs (18 to 54 atoms): 16 to 215 s each on 16 vCPUs (AMD EPYC, Intel Xeon).", "r²SCAN+rVV10 single point of a slab in our DFT code, 7 runs (18 to 54 atoms): 16 to 155 s each on 16 vCPUs (AMD EPYC, Intel Xeon)."]}